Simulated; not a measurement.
{"series": "Wet etching by peracetic acid with HF, as an oxidant, with 3 further water molecules: MH₃–M′H₃", "what_changes": "the elements M and M′", "about": "These values are gathered from the members' own records, and the series may have further members that aren't given here. A pair of members is compared in the methods that have both. The methods disagree on it if two put it in opposite orders, each by more than any stated margin, and it's otherwise too close to tell if one is within that margin. Signs are counted likewise. A percentage is null where the mean size is within the margin. Agreement between methods doesn't show that they're right.", "quantities": [{"quantity": "the free-energy barrier at 25 °C, in kJ/mol, as the largest rise from the separate reactants, their complex or an intermediate", "methods_and_checks": ["Each cluster is a free molecule, whose name gives the bond that breaks after a dash, or as atoms 1 and 2 of its SMILES, and one step's rate isn't a film's etch rate. The functionals' values are def2-TZVPD single points by PySCF 2.15.1, in SMD water unless another continuum is named, on B3LYP-D4's structures, which a learned potential proposed, and with B3LYP-D4's vibrations. Any CCSD(T) is Psi4 1.11's DLPNO, with MP2's correction to the basis limit and ωB97M-V's solvation. The separate reactants are the cluster alone, and the etchant with its waters, each at 1 mol/L but for water, which is pure. Every method's barrier is along the path whose top is the lowest found by ωB97M-V, though it may start from a minimum beside that path, and every method's highest free energy is on that same path, which needn't be the lowest by the other methods. These calculations missed their check against measurements. ωB97M-V's barriers are 13 kJ/mol (17%) off on average for molecules in water, and order 49 of 53 clearly different pairs rightly, but its differences are about as far off as the measured ones are large. Against films' etch rates it's 27 kJ/mol (30%) off for Si, Ge and their compounds, and 44 (54%) too low for metals' oxides. It orders only 24 of 35 clear pairs of films rightly, and wrongly makes nitride faster than silica in dilute HF, and Ge slower than Si in H₂O₂.", "In our oxidations by peroxides, ωB97M-V is on average 14 kJ/mol (about 12% of the barrier) above CCSD(T) at 100 highest saddles whose O–O is over 1.7 Å, by up to 49, but on average level with it at 292 shorter ones. So a barrier with a long O–O is probably too high, and its choice between two mechanisms with unlike O–O lengths is unreliable.", "The products' complex is the lowest oxidised form that was found, which may lie further steps beyond the last saddle.", "The etchant's parts start together, and the cost of bringing them together from a dilute bath is left out."], "members": [{"member": "SiH₃–SiH₃", "note": "Oxidation in one step. Its zero leaves out the coming together of C₂H₄O₃ and HF from a dilute bath, whose free energy is +7 kJ/mol by ωB97M-V at 1 mol/L, from three waters round each.", "ωB97M-V": 120.9, "PBE0-D3(BJ)": 105.6, "r²SCAN-D4": 79.4, "LC-ωPBE-D3(BJ)": 135.1, "ωB97M-V in C-PCM": 127.8}, {"member": "SiH₃–GeH₃", "note": "Oxidation in one step. Its zero leaves out the coming together of C₂H₄O₃ and HF from a dilute bath, whose free energy is +7 kJ/mol by ωB97M-V at 1 mol/L, from three waters round each.", "ωB97M-V": 118.4, "PBE0-D3(BJ)": 103.6, "r²SCAN-D4": 77.1, "LC-ωPBE-D3(BJ)": 136.7, "ωB97M-V in C-PCM": 124.6}, {"member": "GeH₃–SiH₃", "note": "Oxidation in one step. Its zero leaves out the coming together of C₂H₄O₃ and HF from a dilute bath, whose free energy is +7 kJ/mol by ωB97M-V at 1 mol/L, from three waters round each.", "ωB97M-V": 120.3, "PBE0-D3(BJ)": 104.1, "r²SCAN-D4": 74.6, "LC-ωPBE-D3(BJ)": 138.0, "ωB97M-V in C-PCM": 132.5}, {"member": "GeH₃–GeH₃", "note": "Oxidation in one step. Its zero leaves out the coming together of C₂H₄O₃ and HF from a dilute bath, whose free energy is +7 kJ/mol by ωB97M-V at 1 mol/L, from three waters round each. Its record lists a doubt.", "ωB97M-V": 160.0, "PBE0-D3(BJ)": 134.7, "r²SCAN-D4": 95.7, "LC-ωPBE-D3(BJ)": 183.1, "ωB97M-V in C-PCM": 171.4}], "agreement": {"margin": 4.0, "all methods": {"on_each_member's_sign": {"agree": 4, "disagree": 0}, "on_each_pair's_order": {"agree": 3, "disagree": 1, "too_close_to_tell": 2}}, "PBE0-D3(BJ) against ωB97M-V": {"on_each_member's_sign": {"agree": 4, "disagree": 0}, "on_each_pair's_order": {"agree": 3, "disagree": 0, "too_close_to_tell": 3}, "mean_difference": -17.9, "mean_absolute_difference_as_percent_of_the_mean_size": 13.8, "mean_absolute_difference_in_changes_between_members_as_percent_of_their_mean_size": 25.8}, "r²SCAN-D4 against ωB97M-V": {"on_each_member's_sign": {"agree": 4, "disagree": 0}, "on_each_pair's_order": {"agree": 3, "disagree": 0, "too_close_to_tell": 3}, "mean_difference": -48.2, "mean_absolute_difference_as_percent_of_the_mean_size": 37.1, "mean_absolute_difference_in_changes_between_members_as_percent_of_their_mean_size": 58.4}, "LC-ωPBE-D3(BJ) against ωB97M-V": {"on_each_member's_sign": {"agree": 4, "disagree": 0}, "on_each_pair's_order": {"agree": 3, "disagree": 0, "too_close_to_tell": 3}, "mean_difference": 18.3, "mean_absolute_difference_as_percent_of_the_mean_size": 14.1, "mean_absolute_difference_in_changes_between_members_as_percent_of_their_mean_size": 21.8}, "ωB97M-V in C-PCM against ωB97M-V": {"on_each_member's_sign": {"agree": 4, "disagree": 0}, "on_each_pair's_order": {"agree": 3, "disagree": 0, "too_close_to_tell": 3}, "mean_difference": 9.17, "mean_absolute_difference_as_percent_of_the_mean_size": 7.1, "mean_absolute_difference_in_changes_between_members_as_percent_of_their_mean_size": 17.9}}}, {"quantity": "the path's highest free energy above the separate reactants at 25 °C, in kJ/mol", "methods_and_checks": ["Each cluster is a free molecule, whose name gives the bond that breaks after a dash, or as atoms 1 and 2 of its SMILES, and one step's rate isn't a film's etch rate. The functionals' values are def2-TZVPD single points by PySCF 2.15.1, in SMD water unless another continuum is named, on B3LYP-D4's structures, which a learned potential proposed, and with B3LYP-D4's vibrations. Any CCSD(T) is Psi4 1.11's DLPNO, with MP2's correction to the basis limit and ωB97M-V's solvation. The separate reactants are the cluster alone, and the etchant with its waters, each at 1 mol/L but for water, which is pure. Every method's barrier is along the path whose top is the lowest found by ωB97M-V, though it may start from a minimum beside that path, and every method's highest free energy is on that same path, which needn't be the lowest by the other methods. These calculations missed their check against measurements. ωB97M-V's barriers are 13 kJ/mol (17%) off on average for molecules in water, and order 49 of 53 clearly different pairs rightly, but its differences are about as far off as the measured ones are large. Against films' etch rates it's 27 kJ/mol (30%) off for Si, Ge and their compounds, and 44 (54%) too low for metals' oxides. It orders only 24 of 35 clear pairs of films rightly, and wrongly makes nitride faster than silica in dilute HF, and Ge slower than Si in H₂O₂.", "In our oxidations by peroxides, ωB97M-V is on average 14 kJ/mol (about 12% of the barrier) above CCSD(T) at 100 highest saddles whose O–O is over 1.7 Å, by up to 49, but on average level with it at 292 shorter ones. So a barrier with a long O–O is probably too high, and its choice between two mechanisms with unlike O–O lengths is unreliable.", "The products' complex is the lowest oxidised form that was found, which may lie further steps beyond the last saddle.", "The etchant's parts start together, and the cost of bringing them together from a dilute bath is left out."], "members": [{"member": "SiH₃–SiH₃", "ωB97M-V": 120.9, "PBE0-D3(BJ)": 105.6, "r²SCAN-D4": 79.4, "LC-ωPBE-D3(BJ)": 135.1, "ωB97M-V in C-PCM": 127.8}, {"member": "SiH₃–GeH₃", "ωB97M-V": 118.4, "PBE0-D3(BJ)": 103.6, "r²SCAN-D4": 77.1, "LC-ωPBE-D3(BJ)": 136.7, "ωB97M-V in C-PCM": 124.6}, {"member": "GeH₃–SiH₃", "ωB97M-V": 120.3, "PBE0-D3(BJ)": 104.1, "r²SCAN-D4": 74.6, "LC-ωPBE-D3(BJ)": 138.0, "ωB97M-V in C-PCM": 132.5}, {"member": "GeH₃–GeH₃", "ωB97M-V": 160.0, "PBE0-D3(BJ)": 134.7, "r²SCAN-D4": 95.7, "LC-ωPBE-D3(BJ)": 183.1, "ωB97M-V in C-PCM": 171.4}], "agreement": {"margin": 4.0, "all methods": {"on_each_member's_sign": {"agree": 4, "disagree": 0}, "on_each_pair's_order": {"agree": 3, "disagree": 1, "too_close_to_tell": 2}}, "PBE0-D3(BJ) against ωB97M-V": {"on_each_member's_sign": {"agree": 4, "disagree": 0}, "on_each_pair's_order": {"agree": 3, "disagree": 0, "too_close_to_tell": 3}, "mean_difference": -17.9, "mean_absolute_difference_as_percent_of_the_mean_size": 13.8, "mean_absolute_difference_in_changes_between_members_as_percent_of_their_mean_size": 25.8}, "r²SCAN-D4 against ωB97M-V": {"on_each_member's_sign": {"agree": 4, "disagree": 0}, "on_each_pair's_order": {"agree": 3, "disagree": 0, "too_close_to_tell": 3}, "mean_difference": -48.2, "mean_absolute_difference_as_percent_of_the_mean_size": 37.1, "mean_absolute_difference_in_changes_between_members_as_percent_of_their_mean_size": 58.4}, "LC-ωPBE-D3(BJ) against ωB97M-V": {"on_each_member's_sign": {"agree": 4, "disagree": 0}, "on_each_pair's_order": {"agree": 3, "disagree": 0, "too_close_to_tell": 3}, "mean_difference": 18.3, "mean_absolute_difference_as_percent_of_the_mean_size": 14.1, "mean_absolute_difference_in_changes_between_members_as_percent_of_their_mean_size": 21.8}, "ωB97M-V in C-PCM against ωB97M-V": {"on_each_member's_sign": {"agree": 4, "disagree": 0}, "on_each_pair's_order": {"agree": 3, "disagree": 0, "too_close_to_tell": 3}, "mean_difference": 9.17, "mean_absolute_difference_as_percent_of_the_mean_size": 7.1, "mean_absolute_difference_in_changes_between_members_as_percent_of_their_mean_size": 17.9}}}]}